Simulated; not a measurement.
{"material": "I4/mmm Sm₂O₂Te(101) on P4₂/mnm TiO₂(110)", "family": "junctions of semiconductors and insulators", "design": {"substrate": "TiO2", "film": "Sm2O2Te", "fit": 1}, "method": "One abrupt interface between two stoichiometric slabs in vacuum, at 0 K, with the film strained to the substrate. Indices are on the axes of each space group's standard setting. Each crystal was relaxed beforehand in r²SCAN+rVV10 in VASP. The learned potential PET-MAD ranked its faces and endings, and with D3 chose the arrangement, and but for magnetic metals and some other magnets set the film's thinning and inner displacements and each slab's far face, which DFT holds as they are. r²SCAN+rVV10 in our DFT code (PAW, 480 eV, dipole correction) relaxed up to 6 Å on each side of the interface, and the same atoms of each slab alone, for up to three pairs of endings. The values are those of the pair with the highest work of separation less the cost of its two cuts, which is the potential's less what the bare slabs gain in DFT. Band edges are those of the unstrained bulk crystals in HSE06, plus any spin–orbit shift from r²SCAN in VASP, lined up by the atoms' potentials in each slab's middle, and followed to the interface along any field there.", "check_against_measurements": {"summary": "The valence offsets were compared with published measurements on 103 pairs, whatever face was measured, and the conduction offsets on 40, many of them derived from measured gaps. They were 0.91 and 0.93 eV off (root mean square). Half of the valence offsets were within 0.38 eV, but 19 missed by over 1 eV, and the worst by 3.9 eV. Sorted afterwards, those with a face that is said to be made neutral by a partly filled plane, or with a warning of a field, did no better than predicting no change, and those with a gap of over 6 eV were about 1.2 eV off. The work and the dipole are unchecked. About a fifth of the library was added after this comparison: most of its magnets, ordered alloys and semimetals, every crystal of over 24 atoms, and those with Pr, Nd or a noble gas.", "properties": {"valence offset": {"bar": "missed, with a mean error in a change of 0.92 eV, against a bar of 0.35 and 1.76 for predicting no change", "least_change_taken_as_resolved": "0.95 eV"}, "conduction offset": {"bar": "missed, with a mean error in a change of 0.70 eV, against a bar of 0.35 and 1.42 for predicting no change", "least_change_taken_as_resolved": "0.95 eV"}}}, "known_limit": "Where our DFT code holds a lanthanide's 4f shell in the core, it uses pslibrary's PAW files with an added f projector. That projector was set by agreement with VASP, so a repeat in VASP isn't wholly independent.", "warnings": ["The 4f electrons of Sm are held in the core, as for a trivalent atom, by pslibrary's PAW files with an added f projector that was set by agreement with VASP.", "Nothing tests how far the two crystals would react in time, or whether this interface could be grown. Other faces, endings or oxygen contents can give very different values."], "caution": "Some of these results are doubtful; see the notes after them.", "substrate": {"formula": "TiO2", "space_group": "P4_2/mnm", "lattice_lengths_A": [4.587, 4.587, 2.957], "face": "(110)", "cells_in_the_ending": 1, "outer_planes_before_relaxing": "O, Ti₂O₂ at 1.3 Å, O at 2.5 Å", "on_the_relaxed_bare_face": "each element's outermost atom lies at a depth of 0.0 Å for O and 1.1 Å for Ti", "hse06_gap_eV": 3.37, "r2scan_rvv10_gap_without_spin_orbit_coupling_eV": 2.21, "spin_orbit_coupling_included": false, "bare_ionisation_energy_eV": 8.06, "bare_electron_affinity_eV": 4.69}, "film": {"formula": "Sm2O2Te", "space_group": "I4/mmm", "lattice_lengths_A": [3.991, 3.991, 12.676], "face": "(101)", "cells_in_the_ending": 1, "outer_planes_before_relaxing": "Sm, O at 0.3 Å, Te at 1.3 Å, O at 2.2 Å", "on_the_relaxed_bare_face": "each element's outermost atom lies at a depth of 0.0 Å for Sm, 0.0 Å for O and 1.0 Å for Te", "note": "The lattice lengths are the unstrained crystal's, and the bare levels the strained film's.", "hse06_gap_eV": 2.03, "r2scan_rvv10_gap_without_spin_orbit_coupling_eV": 1.81, "spin_orbit_coupling_included": true, "bare_ionisation_energy_eV": 3.18, "bare_electron_affinity_eV": 1.15}, "fit": "3 cells of Sm₂O₂Te(101) on 4 of TiO₂(110), with [13-1] along [1-12], in 76.7 Å² and 219 atoms; the film is strained by −1.2% and −2.4% in the plane and +3.1% along its normal", "values": {"valence_offset_eV": 2.79, "conduction_offset_eV": 1.44, "work_of_separation_J_per_m2": 0.99, "shortest_distance_across_A": 2.36, "interface_dipole_eV": -2.1, "alignment": "staggered (type II), with the lower conduction edge in TiO₂ and the higher valence edge in Sm₂O₂Te"}, "standard_errors": {"valence_offset_eV": 0.06, "conduction_offset_eV": 0.06, "interface_dipole_eV": 0.06}, "definitions": {"valence_offset_eV": "The film's valence edge less the substrate's.", "conduction_offset_eV": "The film's conduction edge less the substrate's.", "work_of_separation_J_per_m2": "The energy to part the interface into two relaxed slabs, with the film still strained.", "shortest_distance_across_A": "The shortest distance between an atom of the substrate and one of the film.", "interface_dipole_eV": "How far joining raises the film's levels against the substrate's, from where a common vacuum level puts them.", "standard_errors": "Rough allowances for tied endings, a field in a slab, charge in r²SCAN's bands or a semimetal's gap on the k-mesh. They aren't statistical, and leave out the method's own error."}, "search": ["the learned potential PET-MAD, with D3's dispersion, relaxed 32 placings, and has a work of separation of 1.25 J/m² for this one", "TiO₂ ends, before relaxing and in one cell of its face, in O, Ti₂O₂ at 1.3 Å, O at 2.5 Å", "Sm₂O₂Te ends, before relaxing and in one cell of its face, in Sm, O at 0.3 Å, Te at 1.3 Å, O at 2.2 Å", "the potential has no spin, and was given Y in place of Sm"], "other_endings": [], "bonding": "shortest distance across 2.36 Å (Sm–O, the film's atom first); contacts within 1.17 times their covalent radii and 0.7 Å of both atoms' shortest: Sm–O 5.2 per nm² at 2.36–2.65 Å", "structure": {"cell_A": [[5.915, 6.488, 0.0], [-5.915, 6.488, 0.0], [0.0, 0.0, 51.2]], "symbols": "O Ti Ti O O O O Ti Ti O O O O Ti Ti O O O O Ti Ti O O O O Ti Ti O O O O Ti Ti O O O O Ti Ti O O O O Ti Ti O O O O Ti Ti O O O O Ti Ti O O O O Ti Ti O O O O Ti Ti O O O O Ti Ti O O O O Ti Ti O O O O Ti Ti O O O O Ti Ti O O O O Ti Ti O O O O Ti Ti O O O O Ti Ti O O O O Ti Ti O O O O Ti Ti O O O O Ti Ti O O O O Ti Ti O O O O Ti Ti O O O Sm O Te O Sm Sm O Te O Sm Sm O Te O Sm Sm O Te O Sm Sm O Te O Sm Sm O Te O Sm Sm O Te O Sm Sm O Te O Sm Sm O Te O Sm Sm O Te O Sm Sm O Te O Sm Sm O Te O Sm Sm O Te O Sm Sm O Te O Sm Sm O Te O Sm", "substrate_atoms": 144, "positions_from_the_learned_potential_A": [[-2.95, 6.48, 6.53], [-2.95, 9.73, 7.98], [-1.46, 6.49, 7.59], [-1.47, 8.51, 7.66], [-1.47, 10.95, 7.66], [-2.96, 6.49, 9.07], [-2.96, 9.73, 9.78], [-2.95, 6.49, 10.92], [-1.48, 9.73, 11.14], [4.44, 5.19, 11.03], [-1.48, 7.79, 11.03], [-2.96, 9.73, 12.32], [-2.96, 6.49, 13.02], [2.96, 3.24, 14.29], [-1.48, 6.49, 14.29], [-1.48, 8.46, 14.29], [-1.48, 11.0, 14.29], [-2.96, 6.49, 15.56], [2.96, 3.24, 16.26], [-2.96, 6.49, 17.53], [-1.48, 9.73, 17.53], [4.44, 5.22, 17.53], [-1.48, 7.76, 17.53], [2.96, 3.24, 18.8], [-2.96, 6.49, 19.51], [2.95, 3.31, 20.76], [-1.48, 6.57, 20.67], [-1.48, 8.45, 20.78], [-1.48, 11.03, 20.79], [-2.95, 6.49, 22.03], [-2.95, 9.73, 22.73], [-2.96, 6.47, 23.81], [-1.54, 9.7, 24.11], [4.44, 5.26, 24.17], [-1.5, 7.71, 24.18], [2.91, 3.27, 25.27], [-5.9, 6.48, 6.53], [0.0, 3.24, 7.98], [-4.42, 6.49, 7.59], [1.48, 2.03, 7.66], [1.48, 4.46, 7.66], [0.0, 0.0, 9.07], [0.0, 3.24, 9.78], [-5.9, 6.49, 10.92], [1.48, 3.24, 11.14], [1.48, 5.19, 11.03], [-4.44, 7.79, 11.03], [0.0, 3.24, 12.32], [0.0, 0.0, 13.02], [0.0, 3.24, 14.29], [-4.44, 6.49, 14.29], [1.48, 1.97, 14.29], [1.48, 4.51, 14.29], [0.0, 0.0, 15.56], [0.0, 3.24, 16.26], [0.0, 0.0, 17.53], [1.48, 3.24, 17.53], [1.48, 5.22, 17.53], [-4.44, 7.76, 17.53], [0.0, 3.24, 18.8], [0.0, 0.0, 19.51], [-0.01, 3.31, 20.77], [-4.44, 6.57, 20.66], [1.48, 1.96, 20.78], [1.48, 4.54, 20.79], [5.91, 6.49, 22.04], [-0.01, 3.24, 22.74], [-0.0, 12.95, 23.82], [1.47, 3.2, 24.03], [1.47, 5.27, 24.21], [-4.44, 7.7, 24.14], [0.05, 3.27, 25.27], [0.01, 6.48, 6.53], [0.0, 9.73, 7.98], [1.5, 6.49, 7.59], [1.48, 8.51, 7.66], [1.48, 10.95, 7.66], [0.0, 6.49, 9.07], [0.0, 9.73, 9.78], [0.01, 6.49, 10.92], [1.48, 9.73, 11.14], [-4.44, 5.19, 11.03], [1.48, 7.79, 11.03], [0.0, 9.73, 12.32], [0.0, 6.49, 13.02], [-0.0, 9.73, 14.29], [1.48, 6.49, 14.29], [1.48, 8.46, 14.29], [1.48, 11.0, 14.29], [0.0, 6.49, 15.56], [-0.0, 9.73, 16.26], [0.0, 6.49, 17.53], [1.48, 9.73, 17.53], [-4.44, 5.22, 17.53], [1.48, 7.76, 17.53], [-0.0, 9.73, 18.8], [0.0, 6.49, 19.51], [-0.0, 9.8, 20.81], [1.48, 6.57, 20.68], [1.48, 8.45, 20.79], [1.48, 11.03, 20.8], [0.0, 6.49, 22.06], [0.01, 9.72, 22.76], [-0.01, 6.48, 23.85], [1.46, 9.71, 24.12], [-4.44, 5.25, 24.15], [1.47, 7.72, 24.2], [-0.04, 9.76, 25.28], [2.97, 6.48, 6.53], [-2.95, 3.24, 7.98], [4.45, 6.49, 7.59], [-1.47, 2.03, 7.66], [-1.47, 4.46, 7.66], [2.96, 6.49, 9.07], [2.96, 9.73, 9.78], [2.97, 6.49, 10.92], [-1.48, 3.24, 11.14], [-1.48, 5.19, 11.03], [4.44, 7.79, 11.03], [2.96, 9.73, 12.32], [2.96, 6.49, 13.02], [-2.96, 3.24, 14.29], [4.44, 6.49, 14.29], [-1.48, 1.97, 14.29], [-1.48, 4.51, 14.29], [2.96, 6.49, 15.56], [-2.96, 3.24, 16.26], [2.96, 6.49, 17.53], [-1.48, 3.24, 17.53], [-1.48, 5.22, 17.53], [4.44, 7.76, 17.53], [-2.96, 3.24, 18.8], [2.96, 6.49, 19.51], [-2.97, 3.31, 20.82], [4.43, 6.57, 20.67], [-1.48, 1.96, 20.79], [-1.48, 4.54, 20.79], [2.95, 6.49, 22.06], [2.95, 9.72, 22.76], [2.96, 6.49, 23.86], [-1.44, 3.22, 24.12], [-1.48, 5.26, 24.16], [4.45, 7.71, 24.19], [-2.93, 3.27, 25.28], [-2.54, 7.88, 44.67], [-0.57, 6.94, 44.65], [-2.54, 3.73, 43.73], [-2.54, 7.19, 42.69], [-0.57, 6.16, 42.5], [-0.57, 2.35, 41.18], [-0.57, 7.76, 40.88], [-2.54, 4.76, 40.01], [-0.57, 1.83, 39.04], [-0.57, 7.36, 38.68], [-0.57, 3.33, 37.42], [3.38, 8.87, 37.06], [-2.54, 5.93, 36.08], [-0.57, 3.0, 35.11], [3.38, 8.53, 34.75], [-0.57, 4.5, 33.49], [-2.54, 3.55, 33.13], [-2.54, 7.1, 32.15], [-0.55, 4.11, 31.29], [-2.53, 3.07, 30.95], [-0.54, 5.68, 29.6], [-2.53, 4.68, 29.47], [-2.53, 8.16, 28.46], [-0.56, 5.03, 27.52], [-2.53, 4.05, 27.38], [1.41, 7.88, 44.67], [3.38, 6.94, 44.65], [1.4, 3.73, 43.73], [1.41, 7.19, 42.69], [3.38, 6.16, 42.5], [-2.54, 8.84, 41.18], [3.38, 7.76, 40.88], [1.41, 4.76, 40.01], [-2.54, 8.31, 39.04], [3.38, 7.36, 38.68], [-2.54, 9.82, 37.42], [1.4, 2.38, 37.06], [1.41, 5.93, 36.08], [-2.54, 9.48, 35.11], [1.4, 2.05, 34.75], [3.38, 4.5, 33.49], [1.4, 3.55, 33.13], [1.41, 7.1, 32.15], [3.37, 4.12, 31.29], [1.41, 3.07, 30.94], [3.36, 5.68, 29.6], [1.41, 4.63, 29.39], [1.4, 8.16, 28.48], [3.38, 5.04, 27.51], [1.41, 4.05, 27.24], [-0.56, 1.39, 44.67], [-4.51, 6.94, 44.65], [-0.57, 10.22, 43.73], [-0.57, 0.7, 42.69], [-4.51, 6.16, 42.5], [1.4, 8.84, 41.18], [-4.51, 7.76, 40.88], [-0.57, 11.25, 40.01], [1.4, 8.31, 39.04], [-4.51, 7.36, 38.68], [1.4, 9.82, 37.42], [-0.57, 8.87, 37.06], [5.35, 5.93, 36.08], [1.4, 9.48, 35.11], [-0.57, 8.53, 34.75], [1.4, 10.99, 33.49], [-0.57, 10.04, 33.13], [5.35, 7.1, 32.15], [1.4, 10.6, 31.3], [-0.57, 9.56, 30.95], [-4.51, 5.69, 29.63], [-0.57, 11.16, 29.46], [-0.58, 1.67, 28.46], [-4.51, 5.01, 27.54], [-0.58, 10.54, 27.36]], "relaxed_positions_A": [[-2.95, 6.48, 6.53], [-2.95, 9.73, 7.98], [-1.46, 6.49, 7.59], [-1.47, 8.51, 7.66], [-1.47, 10.95, 7.66], [-2.96, 6.49, 9.07], [-2.96, 9.73, 9.78], [-2.95, 6.49, 10.92], [-1.48, 9.73, 11.14], [4.44, 5.19, 11.03], [-1.48, 7.79, 11.03], [-2.96, 9.73, 12.32], [-2.96, 6.49, 13.02], [2.96, 3.24, 14.29], [-1.48, 6.49, 14.29], [-1.48, 8.46, 14.29], [-1.48, 11.0, 14.29], [-2.96, 6.49, 15.56], [2.96, 3.24, 16.26], [-2.96, 6.49, 17.53], [-1.48, 9.73, 17.53], [4.44, 5.22, 17.53], [-1.48, 7.76, 17.53], [2.96, 3.24, 18.8], [-2.96, 6.49, 19.51], [2.96, 3.24, 20.79], [-1.47, 6.48, 20.71], [-1.48, 8.44, 20.8], [-1.48, 11.01, 20.78], [-2.96, 6.47, 22.07], [-2.96, 9.76, 22.75], [-2.96, 6.48, 23.86], [-1.52, 9.71, 24.12], [4.45, 5.27, 24.26], [-1.49, 7.73, 24.17], [2.93, 3.28, 25.29], [-5.9, 6.48, 6.53], [0.0, 3.24, 7.98], [-4.42, 6.49, 7.59], [1.48, 2.03, 7.66], [1.48, 4.46, 7.66], [0.0, 0.0, 9.07], [0.0, 3.24, 9.78], [-5.9, 6.49, 10.92], [1.48, 3.24, 11.14], [1.48, 5.19, 11.03], [-4.44, 7.79, 11.03], [0.0, 3.24, 12.32], [0.0, 0.0, 13.02], [0.0, 3.24, 14.29], [-4.44, 6.49, 14.29], [1.48, 1.97, 14.29], [1.48, 4.51, 14.29], [0.0, 0.0, 15.56], [0.0, 3.24, 16.26], [0.0, 0.0, 17.53], [1.48, 3.24, 17.53], [1.48, 5.22, 17.53], [-4.44, 7.76, 17.53], [0.0, 3.24, 18.8], [0.0, 0.0, 19.51], [-0.0, 3.24, 20.8], [-4.44, 6.48, 20.7], [1.48, 1.95, 20.8], [1.48, 4.52, 20.78], [5.91, 6.47, 22.07], [-0.0, 3.27, 22.75], [0.0, 12.97, 23.87], [1.48, 3.21, 24.08], [1.48, 5.29, 24.31], [-4.44, 7.73, 24.16], [0.03, 3.28, 25.29], [0.01, 6.48, 6.53], [0.0, 9.73, 7.98], [1.5, 6.49, 7.59], [1.48, 8.51, 7.66], [1.48, 10.95, 7.66], [0.0, 6.49, 9.07], [0.0, 9.73, 9.78], [0.01, 6.49, 10.92], [1.48, 9.73, 11.14], [-4.44, 5.19, 11.03], [1.48, 7.79, 11.03], [0.0, 9.73, 12.32], [0.0, 6.49, 13.02], [0.0, 9.73, 14.29], [1.48, 6.49, 14.29], [1.48, 8.46, 14.29], [1.48, 11.0, 14.29], [0.0, 6.49, 15.56], [0.0, 9.73, 16.26], [0.0, 6.49, 17.53], [1.48, 9.73, 17.53], [-4.44, 5.22, 17.53], [1.48, 7.76, 17.53], [0.0, 9.73, 18.8], [0.0, 6.49, 19.51], [0.0, 9.73, 20.84], [1.48, 6.48, 20.72], [1.48, 8.44, 20.8], [1.48, 11.01, 20.78], [0.0, 6.46, 22.1], [-0.01, 9.75, 22.76], [-0.0, 6.49, 23.9], [1.47, 9.72, 24.14], [-4.43, 5.27, 24.2], [1.48, 7.74, 24.17], [-0.02, 9.73, 25.28], [2.97, 6.48, 6.53], [-2.95, 3.24, 7.98], [4.45, 6.49, 7.59], [-1.47, 2.03, 7.66], [-1.47, 4.46, 7.66], [2.96, 6.49, 9.07], [2.96, 9.73, 9.78], [2.97, 6.49, 10.92], [-1.48, 3.24, 11.14], [-1.48, 5.19, 11.03], [4.44, 7.79, 11.03], [2.96, 9.73, 12.32], [2.96, 6.49, 13.02], [-2.96, 3.24, 14.29], [4.44, 6.49, 14.29], [-1.48, 1.97, 14.29], [-1.48, 4.51, 14.29], [2.96, 6.49, 15.56], [-2.96, 3.24, 16.26], [2.96, 6.49, 17.53], [-1.48, 3.24, 17.53], [-1.48, 5.22, 17.53], [4.44, 7.76, 17.53], [-2.96, 3.24, 18.8], [2.96, 6.49, 19.51], [-2.96, 3.24, 20.84], [4.43, 6.48, 20.71], [-1.48, 1.95, 20.8], [-1.48, 4.52, 20.78], [2.96, 6.46, 22.1], [2.96, 9.75, 22.76], [2.96, 6.49, 23.91], [-1.44, 3.23, 24.12], [-1.5, 5.27, 24.25], [4.45, 7.73, 24.17], [-2.94, 3.24, 25.27], [-2.53, 7.93, 44.94], [-0.56, 6.99, 44.92], [-2.54, 3.78, 44.0], [-2.53, 7.24, 42.96], [-0.56, 6.21, 42.77], [-0.56, 2.4, 41.46], [-0.56, 7.81, 41.16], [-2.53, 4.81, 40.28], [-0.56, 1.88, 39.31], [-0.56, 7.41, 38.95], [-0.56, 3.38, 37.69], [3.38, 8.92, 37.33], [-2.53, 5.98, 36.35], [-0.56, 3.05, 35.39], [3.38, 8.58, 35.02], [-0.56, 4.55, 33.77], [-2.54, 3.6, 33.4], [-2.53, 7.15, 32.43], [-0.55, 4.19, 31.49], [-2.53, 3.1, 31.12], [-0.54, 5.8, 29.77], [-2.53, 4.74, 29.58], [-2.52, 8.25, 28.58], [-0.54, 5.21, 27.57], [-2.51, 4.19, 27.39], [1.41, 7.93, 44.94], [3.38, 6.99, 44.92], [1.41, 3.78, 44.0], [1.41, 7.24, 42.96], [3.38, 6.21, 42.77], [-2.54, 8.89, 41.46], [3.38, 7.81, 41.16], [1.41, 4.81, 40.28], [-2.54, 8.36, 39.31], [3.38, 7.41, 38.95], [-2.54, 9.87, 37.69], [1.41, 2.43, 37.33], [1.41, 5.98, 36.35], [-2.54, 9.53, 35.39], [1.41, 2.1, 35.02], [3.38, 4.55, 33.77], [1.41, 3.6, 33.4], [1.41, 7.15, 32.43], [3.37, 4.19, 31.49], [1.41, 3.09, 31.11], [3.36, 5.8, 29.77], [1.41, 4.68, 29.51], [1.41, 8.27, 28.6], [3.36, 5.22, 27.57], [1.41, 4.16, 27.28], [-0.56, 1.44, 44.94], [-4.51, 6.99, 44.92], [-0.56, 10.27, 44.0], [-0.56, 0.75, 42.96], [-4.51, 6.21, 42.77], [1.41, 8.89, 41.46], [-4.51, 7.81, 41.16], [-0.56, 11.3, 40.28], [1.41, 8.36, 39.31], [-4.51, 7.41, 38.95], [1.41, 9.87, 37.69], [-0.56, 8.92, 37.33], [5.35, 5.98, 36.35], [1.41, 9.53, 35.39], [-0.56, 8.58, 35.02], [1.41, 11.04, 33.77], [-0.56, 10.09, 33.4], [5.35, 7.15, 32.43], [1.41, 10.68, 31.49], [-0.57, 9.58, 31.12], [-4.51, 5.8, 29.78], [-0.57, 11.22, 29.57], [-0.58, 1.76, 28.58], [-4.51, 5.18, 27.59], [-0.59, 10.68, 27.37]], "largest_force_eV_per_A": 0.037}, "notes_on_the_results": {"warnings": ["The slab of TiO₂ carries a field, by which its levels are put 0.28 eV lower at the interface than in its middle. The values are less sure for that.", "The slab of Sm₂O₂Te carries a field, by which its levels are put 0.31 eV higher at the interface than in its middle. The values are less sure for that.", "In the slab of Sm₂O₂Te, the elements' potentials have shifted from the bulk's by amounts that differ by 0.69 eV, and their mean places its edges.", "The joined cell has next to no gap in r²SCAN, so the offsets depend on how the states there are filled."]}, "run_times": ["structure search with the learned potential PET-MAD and D3 (219 atoms): 300 s on 16 vCPUs (Intel Xeon).", "r²SCAN+rVV10 potentials and edges of a bulk crystal in our DFT code, 2 runs (5 to 6 atoms): 4 to 14 s each on 16 vCPUs (AMD EPYC, Intel Xeon).", "HSE06 band edges of a bulk crystal in our DFT code (6 atoms): 6 s on 16 vCPUs (AMD EPYC).", "HSE06 band edges of a bulk crystal in our DFT code (5 atoms): 119 s on 16 vCPUs (AMD EPYC).", "r²SCAN+rVV10 relaxation of a slab in our DFT code, 3 runs (75 to 219 atoms): 103 to 1,098 s each on 16 vCPUs (AMD EPYC).", "r²SCAN+rVV10 single point of a slab in our DFT code (219 atoms): 512 s on 60 vCPUs (AMD EPYC).", "r²SCAN+rVV10 single point of a slab in our DFT code, 2 runs (75 to 144 atoms): 61 to 143 s each on 16 vCPUs (AMD EPYC, Intel Xeon)."]}